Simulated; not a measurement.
{"formula": "Sr3C3H2", "space_group": "Cmcm", "property": "band gap", "method": {"name": "HSE06, without phonons or spin–orbit coupling, but for the values that name the coupling", "program": "dft", "known_error": "In our tests on 150 semiconductors to which it gave 1 to 4 eV, HSE06 missed the measured gap by 0.3 eV on average, and was up to about 1 eV too narrow in ionic ones."}, "notes": ["HSE06's band edges were sought on its k-mesh, at points where the ground state's bands lie at or near their edges, and where its own levels pointed to a narrower gap. So a place that symmetry doesn't fix is usually taken from those bands, and is only rough.", "Coordinates of k are in the reciprocal axes of the conventional cell."], "values": {"band_gap_eV": 1.54, "gap_type": "indirect", "valence_top_at": "zone-boundary point k = (0, 1, 0)", "conduction_bottom_at": "near k = (0.4, 0, 0)", "least_direct_gap_eV": 1.96, "least_direct_gap_at": "Γ", "band_gap_with_spin_orbit_eV": 1.54}, "structure": {"cell": {"a": 3.947, "b": 12.871, "c": 11.565}, "sites": [["Sr", "4c", 0, 0.0988, 0.25], ["Sr", "8f", 0, 0.3565, 0.0702], ["C", "4c", 0, 0.7376, 0.25], ["C", "8f", 0, 0.2732, 0.636], ["H", "4a", 0, 0, 0], ["H", "4c", 0, 0.4728, 0.25]], "relaxed_in": "r²SCAN", "starting_structure": "a guess, made by putting other elements into another crystal's structure, and relaxing or resizing it with learned potentials"}, "ground_state": {"method": "r²SCAN", "program": "dft", "energy_above_hull_meV_per_atom": 0, "band_gap_eV": 1.11, "magnetic_order": "none"}, "notes_on_the_results": {"notes": ["Spin–orbit coupling doesn't change the gap in r²SCAN on this structure, and so is taken not to change HSE06's."]}, "run_times": {"this_property": ["HSE06 single point with band energies (16 atoms, 81 k-points, bands at 5 k-points): 19 s on 16 vCPUs (AMD EPYC).", "r²SCAN+SOC single point with band energies (16 atoms, 40 k-points, with a search for the band edges over many further k-points): 14 s on 16 vCPUs (AMD EPYC).", "Together these used 8.8 vCPU-minutes.", "Of these, the runs added for a study of the band edges with spin–orbit coupling (methods run: r²SCAN+SOC) used 3.7 vCPU-minutes.", "A calculation may also rest on runs that weren't added for it."]}}